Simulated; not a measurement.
{"material": "P2₁/c As₂Se₃(010) on P6₃mc InN(11-20)", "family": "junctions of semiconductors and insulators", "design": {"substrate": "InN", "film": "As2Se3", "fit": 1}, "method": "One abrupt interface between two stoichiometric slabs in vacuum, at 0 K, with the film strained to the substrate. Indices are on the axes of each space group's standard setting. Each crystal was relaxed beforehand in r²SCAN+rVV10 in VASP. The learned potential PET-MAD ranked its faces and endings, and with D3 chose the arrangement, and but for magnetic metals and some other magnets set the film's thinning and inner displacements and each slab's far face, which DFT holds as they are. r²SCAN+rVV10 in our DFT code (PAW, 480 eV, dipole correction) relaxed up to 6 Å on each side of the interface, and the same atoms of each slab alone, for up to three pairs of endings. The values are those of the pair with the highest work of separation less the cost of its two cuts, which is the potential's less what the bare slabs gain in DFT. Band edges are those of the unstrained bulk crystals in HSE06, plus any spin–orbit shift from r²SCAN in VASP, lined up by the atoms' potentials in each slab's middle, and followed to the interface along any field there.", "check_against_measurements": {"summary": "The valence offsets were compared with published measurements on 103 pairs, whatever face was measured, and the conduction offsets on 40, many of them derived from measured gaps. They were 0.91 and 0.93 eV off (root mean square). Half of the valence offsets were within 0.38 eV, but 19 missed by over 1 eV, and the worst by 3.9 eV. Sorted afterwards, those with a face that is said to be made neutral by a partly filled plane, or with a warning of a field, did no better than predicting no change, and those with a gap of over 6 eV were about 1.2 eV off. The work and the dipole are unchecked. About a fifth of the library was added after this comparison: most of its magnets, ordered alloys and semimetals, every crystal of over 24 atoms, and those with Pr, Nd or a noble gas.", "properties": {"valence offset": {"bar": "missed, with a mean error in a change of 0.92 eV, against a bar of 0.35 and 1.76 for predicting no change", "least_change_taken_as_resolved": "0.95 eV"}, "conduction offset": {"bar": "missed, with a mean error in a change of 0.70 eV, against a bar of 0.35 and 1.42 for predicting no change", "least_change_taken_as_resolved": "0.95 eV"}}}, "warnings": ["Nothing tests how far the two crystals would react in time, or whether this interface could be grown. Other faces, endings or oxygen contents can give very different values."], "caution": "Some of these results are doubtful; see the notes after them.", "substrate": {"formula": "InN", "space_group": "P6_3mc", "lattice_lengths_A": [3.54, 3.54, 5.723], "face": "(11-20)", "cells_in_the_ending": 1, "outer_planes_before_relaxing": "In₂N₂, In₂N₂ at 1.8 Å", "on_the_relaxed_bare_face": "each element's outermost atom lies at a depth of 0.0 Å for N and 0.2 Å for In", "hse06_gap_eV": 0.68, "r2scan_rvv10_gap_without_spin_orbit_coupling_eV": 0.04, "spin_orbit_coupling_included": true, "bare_ionisation_energy_eV": 5.95, "bare_electron_affinity_eV": 5.27}, "film": {"formula": "As2Se3", "space_group": "P2_1/c", "lattice_lengths_A": [4.306, 9.982, 12.828], "face": "(010)", "cells_in_the_ending": 1, "outer_planes_before_relaxing": "Se₂, As₂Se at 1.0 Å, As₂Se at 2.2 Å, Se₂ at 3.0 Å", "on_the_relaxed_bare_face": "each element's outermost atom lies at a depth of 0.0 Å for Se and 0.9 Å for As", "note": "The lattice lengths are the unstrained crystal's, and the bare levels the strained film's.", "hse06_gap_eV": 1.96, "r2scan_rvv10_gap_without_spin_orbit_coupling_eV": 1.47, "spin_orbit_coupling_included": true, "bare_ionisation_energy_eV": 5.67, "bare_electron_affinity_eV": 3.71}, "fit": "2 cells of As₂Se₃(010) on 3 of InN(11-20), with [100] along [1-101], in 105.3 Å² and 256 atoms; the film is strained by +4.9% and −3.9% in the plane and −0.6% along its normal", "values": {"valence_offset_eV": 0.94, "conduction_offset_eV": 2.22, "work_of_separation_J_per_m2": 1.0, "shortest_distance_across_A": 1.9, "interface_dipole_eV": 0.66, "alignment": "a broken gap (type III), with the lower conduction edge in InN and the higher valence edge in As₂Se₃"}, "standard_errors": {"valence_offset_eV": 0.2, "conduction_offset_eV": 0.2, "interface_dipole_eV": 0.2}, "definitions": {"valence_offset_eV": "The film's valence edge less the substrate's.", "conduction_offset_eV": "The film's conduction edge less the substrate's.", "work_of_separation_J_per_m2": "The energy to part the interface into two relaxed slabs, with the film still strained.", "shortest_distance_across_A": "The shortest distance between an atom of the substrate and one of the film.", "interface_dipole_eV": "How far joining raises the film's levels against the substrate's, from where a common vacuum level puts them.", "standard_errors": "Rough allowances for tied endings, a field in a slab, charge in r²SCAN's bands or a semimetal's gap on the k-mesh. They aren't statistical, and leave out the method's own error."}, "search": ["the learned potential PET-MAD, with D3's dispersion, relaxed 32 placings, and has a work of separation of 1.00 J/m² for this one", "InN ends, before relaxing and in one cell of its face, in In₂N₂, In₂N₂ at 1.8 Å", "As₂Se₃ ends, before relaxing and in one cell of its face, in Se₂, As₂Se at 1.0 Å, As₂Se at 2.2 Å, Se₂ at 3.0 Å"], "other_endings": [], "bonding": "shortest distance across 1.90 Å (As–N, the film's atom first); contacts within 1.17 times their covalent radii and 0.7 Å of both atoms' shortest: As–N 3.8 per nm² at 1.90–1.95 Å, Se–In 5.7 per nm² at 2.57–2.64 Å", "structure": {"cell_A": [[5.723, 6.132, 0.0], [-11.446, 6.132, 0.0], [0.0, 0.0, 60.48]], "symbols": "In In N N In In N N In In N N In In N N In In N N In In N N In In N N In In N N In In N N In In N N In In N N In In N N In In N N In In N N In In N N In In N N In In N N In In N N In In N N In In N N In In N N In In N N In In N N In In N N In In N N In In N N In In N N In In N N In In N N In In N N In In N N In In N N In In N N In In N N In In N N In In N N In In N N In In N N In In N N Se Se As As Se Se As As Se Se Se Se As As Se Se As As Se Se Se Se As As Se Se As As Se Se Se Se As As Se Se As As Se Se Se Se As As Se Se As As Se Se Se Se As As Se Se As As Se Se Se Se As As Se Se As As Se Se Se Se As As Se Se As As Se Se Se Se As As Se Se As As Se Se Se Se As As Se Se As As Se Se", "substrate_atoms": 156, "positions_from_the_learned_potential_A": [[-5.85, 10.01, 7.23], [-2.99, 8.38, 7.23], [-2.15, 10.26, 6.98], [-5.01, 8.13, 6.98], [-5.71, 7.13, 8.73], [-8.57, 5.14, 8.73], [-2.15, 7.16, 8.78], [-5.01, 11.23, 8.78], [-5.72, 10.21, 10.57], [-2.86, 8.19, 10.57], [-2.17, 10.23, 10.53], [-5.03, 8.16, 10.53], [-5.71, 7.15, 12.31], [-8.57, 5.11, 12.31], [-2.16, 7.15, 12.31], [-5.02, 11.24, 12.31], [-5.71, 10.22, 14.08], [-2.85, 8.18, 14.08], [-2.16, 10.22, 14.08], [-5.02, 8.18, 14.08], [-5.71, 7.15, 15.85], [-8.57, 5.11, 15.85], [-2.16, 7.15, 15.85], [-5.02, 11.24, 15.85], [-5.71, 10.22, 17.62], [-2.85, 8.18, 17.62], [-2.16, 10.22, 17.62], [-5.02, 8.18, 17.62], [-5.71, 7.15, 19.39], [-8.57, 5.11, 19.39], [-2.16, 7.15, 19.39], [-5.02, 11.24, 19.39], [-5.71, 10.22, 21.16], [-2.85, 8.18, 21.16], [-2.16, 10.22, 21.16], [-5.02, 8.18, 21.16], [-5.71, 7.15, 22.93], [-8.57, 5.11, 22.93], [-2.16, 7.15, 22.93], [-5.02, 11.24, 22.93], [-5.72, 10.21, 24.68], [-2.86, 8.2, 24.67], [-2.15, 10.23, 24.74], [-5.01, 8.16, 24.75], [-5.73, 7.18, 26.52], [-8.58, 5.18, 26.46], [-2.16, 7.19, 26.48], [-5.0, 11.21, 26.45], [-5.85, 10.27, 28.19], [-2.73, 8.25, 28.19], [-7.8, 4.22, 28.3], [-4.93, 8.28, 28.35], [-0.12, 3.88, 7.23], [-8.71, 8.38, 7.23], [3.57, 4.13, 6.98], [0.71, 2.0, 6.98], [0.01, 0.99, 8.73], [2.87, 5.14, 8.73], [-7.88, 7.16, 8.78], [0.71, 5.1, 8.78], [0.0, 4.08, 10.57], [-8.58, 8.19, 10.57], [3.56, 4.1, 10.53], [0.7, 2.03, 10.53], [0.01, 1.02, 12.31], [2.87, 5.11, 12.31], [-7.88, 7.15, 12.31], [0.7, 5.11, 12.31], [0.01, 4.09, 14.08], [-8.57, 8.18, 14.08], [3.57, 4.09, 14.08], [0.7, 2.04, 14.08], [0.01, 1.02, 15.85], [2.87, 5.11, 15.85], [-7.88, 7.15, 15.85], [0.7, 5.11, 15.85], [0.01, 4.09, 17.62], [-8.57, 8.18, 17.62], [3.57, 4.09, 17.62], [0.7, 2.04, 17.62], [0.01, 1.02, 19.39], [2.87, 5.11, 19.39], [-7.88, 7.15, 19.39], [0.7, 5.11, 19.39], [0.01, 4.09, 21.16], [-8.57, 8.18, 21.16], [3.57, 4.09, 21.16], [0.7, 2.04, 21.16], [0.01, 1.02, 22.93], [2.87, 5.11, 22.93], [-7.88, 7.15, 22.93], [0.7, 5.11, 22.93], [0.0, 4.06, 24.67], [-8.57, 8.19, 24.67], [3.57, 4.08, 24.67], [0.71, 2.04, 24.67], [0.02, 0.99, 26.42], [2.85, 5.07, 26.45], [-7.86, 7.18, 26.46], [0.66, 5.1, 26.44], [-0.02, 3.97, 28.14], [-8.72, 8.34, 28.1], [3.55, 4.11, 28.16], [0.66, 2.02, 28.11], [-5.85, 3.88, 7.23], [-2.99, 2.25, 7.23], [-2.15, 4.13, 6.98], [0.71, 8.13, 6.98], [0.01, 7.13, 8.73], [-2.85, 5.14, 8.73], [3.57, 7.16, 8.78], [-5.01, 5.1, 8.78], [-5.72, 4.08, 10.57], [-2.86, 2.05, 10.57], [-2.17, 4.1, 10.53], [0.7, 8.16, 10.53], [0.01, 7.15, 12.31], [-2.85, 5.11, 12.31], [3.57, 7.15, 12.31], [-5.02, 5.11, 12.31], [-5.71, 4.09, 14.08], [-2.85, 2.04, 14.08], [-2.16, 4.09, 14.08], [0.7, 8.18, 14.08], [0.01, 7.15, 15.85], [-2.85, 5.11, 15.85], [3.57, 7.15, 15.85], [-5.02, 5.11, 15.85], [-5.71, 4.09, 17.62], [-2.85, 2.04, 17.62], [-2.16, 4.09, 17.62], [0.7, 8.18, 17.62], [0.01, 7.15, 19.39], [-2.85, 5.11, 19.39], [3.57, 7.15, 19.39], [-5.02, 5.11, 19.39], [-5.71, 4.09, 21.16], [-2.85, 2.04, 21.16], [-2.16, 4.09, 21.16], [0.7, 8.18, 21.16], [0.01, 7.15, 22.93], [-2.85, 5.11, 22.93], [3.57, 7.15, 22.93], [-5.02, 5.11, 22.93], [-5.71, 4.11, 24.7], [-2.86, 2.06, 24.66], [-2.18, 4.11, 24.75], [0.69, 8.2, 24.74], [0.01, 7.1, 26.44], [-2.85, 5.15, 26.49], [3.55, 7.12, 26.41], [-5.01, 5.13, 26.53], [-5.58, 4.04, 28.25], [-2.82, 1.92, 28.15], [-2.25, 4.06, 28.29], [0.7, 8.03, 28.3], [-2.87, 2.03, 53.5], [-6.73, 6.24, 53.33], [-0.61, 1.92, 52.59], [-6.85, 8.53, 52.48], [-0.46, 8.93, 52.48], [2.4, 2.78, 51.46], [-3.99, 2.41, 51.43], [-6.31, 4.97, 51.33], [1.85, 6.24, 50.58], [-8.59, 5.1, 50.4], [-3.43, 5.33, 48.54], [3.22, 4.26, 48.27], [-5.71, 5.52, 47.68], [-8.07, 8.07, 47.49], [2.72, 7.68, 47.44], [-5.86, 7.69, 46.48], [0.51, 8.07, 46.42], [-0.0, 2.45, 46.23], [-5.37, 4.26, 45.64], [-9.16, 8.4, 45.37], [-3.03, 2.13, 43.57], [-6.83, 6.26, 43.3], [-0.74, 1.94, 42.71], [-6.99, 8.58, 42.53], [-0.6, 8.97, 42.46], [2.25, 2.83, 41.51], [-4.12, 2.46, 41.45], [-6.46, 5.01, 41.26], [1.76, 6.26, 40.68], [-8.75, 5.19, 40.4], [-3.43, 5.33, 38.62], [3.22, 4.26, 38.34], [-5.71, 5.52, 37.75], [-8.07, 8.07, 37.57], [2.72, 7.68, 37.51], [-5.86, 7.69, 36.56], [0.51, 8.07, 36.49], [-0.0, 2.45, 36.31], [-5.37, 4.26, 35.72], [-9.16, 8.4, 35.44], [1.19, 7.33, 33.41], [-8.05, 5.38, 33.26], [3.43, 7.27, 32.94], [-8.17, 7.61, 32.97], [-1.9, 7.53, 30.51], [0.96, 1.91, 32.39], [0.5, 7.56, 30.16], [-8.09, 4.7, 30.09], [1.0, 5.1, 30.25], [-10.38, 5.63, 30.03], [-0.01, 5.09, 53.5], [-3.87, 9.3, 53.33], [2.25, 4.99, 52.59], [-9.71, 5.46, 52.48], [-3.32, 5.86, 52.48], [5.26, 5.84, 51.46], [-1.13, 5.48, 51.43], [-3.45, 8.04, 51.33], [-1.01, 3.18, 50.58], [-5.73, 8.17, 50.4], [-0.57, 8.4, 48.54], [0.35, 1.2, 48.27], [-2.85, 8.58, 47.68], [-5.21, 11.14, 47.49], [-0.14, 4.62, 47.44], [-3.0, 10.75, 46.48], [-2.35, 5.0, 46.42], [2.86, 5.51, 46.23], [-2.5, 7.33, 45.64], [-6.3, 11.47, 45.37], [-0.17, 5.19, 43.57], [-3.96, 9.32, 43.3], [2.12, 5.01, 42.71], [-9.85, 5.51, 42.53], [-3.46, 5.9, 42.46], [5.12, 5.9, 41.51], [-1.26, 5.52, 41.45], [-3.6, 8.08, 41.26], [-1.1, 3.2, 40.68], [-5.89, 8.26, 40.4], [-0.57, 8.4, 38.62], [0.35, 1.2, 38.34], [-2.85, 8.58, 37.75], [-5.21, 11.14, 37.57], [-0.14, 4.62, 37.51], [-3.0, 10.75, 36.56], [-2.35, 5.0, 36.49], [2.86, 5.51, 36.31], [-2.5, 7.33, 35.72], [-6.3, 11.47, 35.44], [-1.6, 4.37, 33.37], [-4.83, 8.71, 32.11], [0.6, 4.41, 32.81], [-5.28, 11.05, 32.36], [-4.8, 4.35, 30.69], [3.78, 4.96, 32.04], [-2.38, 4.39, 30.18], [-5.11, 7.43, 30.01], [-1.81, 1.99, 30.54], [-7.53, 7.17, 30.16]], "relaxed_positions_A": [[-5.85, 10.01, 7.23], [-2.99, 8.38, 7.23], [-2.15, 10.26, 6.98], [-5.01, 8.13, 6.98], [-5.71, 7.13, 8.73], [-8.57, 5.14, 8.73], [-2.15, 7.16, 8.78], [-5.01, 11.23, 8.78], [-5.72, 10.21, 10.57], [-2.86, 8.19, 10.57], [-2.17, 10.23, 10.53], [-5.03, 8.16, 10.53], [-5.71, 7.15, 12.31], [-8.57, 5.11, 12.31], [-2.16, 7.15, 12.31], [-5.02, 11.24, 12.31], [-5.71, 10.22, 14.08], [-2.85, 8.18, 14.08], [-2.16, 10.22, 14.08], [-5.02, 8.18, 14.08], [-5.71, 7.15, 15.85], [-8.57, 5.11, 15.85], [-2.16, 7.15, 15.85], [-5.02, 11.24, 15.85], [-5.71, 10.22, 17.62], [-2.85, 8.18, 17.62], [-2.16, 10.22, 17.62], [-5.02, 8.18, 17.62], [-5.71, 7.15, 19.39], [-8.57, 5.11, 19.39], [-2.16, 7.15, 19.39], [-5.02, 11.24, 19.39], [-5.71, 10.22, 21.16], [-2.85, 8.18, 21.16], [-2.16, 10.22, 21.16], [-5.02, 8.18, 21.16], [-5.71, 7.15, 22.93], [-8.57, 5.11, 22.93], [-2.16, 7.15, 22.93], [-5.02, 11.24, 22.93], [-5.72, 10.21, 24.7], [-2.85, 8.2, 24.68], [-2.14, 10.23, 24.72], [-5.01, 8.15, 24.73], [-5.72, 7.19, 26.53], [-8.57, 5.18, 26.46], [-2.15, 7.19, 26.47], [-4.99, 11.22, 26.45], [-5.83, 10.28, 28.22], [-2.74, 8.27, 28.2], [-7.79, 4.22, 28.27], [-4.92, 8.3, 28.28], [-0.12, 3.88, 7.23], [-8.71, 8.38, 7.23], [3.57, 4.13, 6.98], [0.71, 2.0, 6.98], [0.01, 0.99, 8.73], [2.87, 5.14, 8.73], [-7.88, 7.16, 8.78], [0.71, 5.1, 8.78], [0.0, 4.08, 10.57], [-8.58, 8.19, 10.57], [3.56, 4.1, 10.53], [0.7, 2.03, 10.53], [0.01, 1.02, 12.31], [2.87, 5.11, 12.31], [-7.88, 7.15, 12.31], [0.7, 5.11, 12.31], [0.01, 4.09, 14.08], [-8.57, 8.18, 14.08], [3.57, 4.09, 14.08], [0.7, 2.04, 14.08], [0.01, 1.02, 15.85], [2.87, 5.11, 15.85], [-7.88, 7.15, 15.85], [0.7, 5.11, 15.85], [0.01, 4.09, 17.62], [-8.57, 8.18, 17.62], [3.57, 4.09, 17.62], [0.7, 2.04, 17.62], [0.01, 1.02, 19.39], [2.87, 5.11, 19.39], [-7.88, 7.15, 19.39], [0.7, 5.11, 19.39], [0.01, 4.09, 21.16], [-8.57, 8.18, 21.16], [3.57, 4.09, 21.16], [0.7, 2.04, 21.16], [0.01, 1.02, 22.93], [2.87, 5.11, 22.93], [-7.88, 7.15, 22.93], [0.7, 5.11, 22.93], [-0.0, 4.07, 24.68], [-8.57, 8.19, 24.69], [3.57, 4.09, 24.66], [0.71, 2.04, 24.66], [0.01, 0.99, 26.42], [2.84, 5.08, 26.45], [-7.85, 7.17, 26.44], [0.66, 5.11, 26.43], [-0.01, 3.99, 28.16], [-8.71, 8.31, 28.11], [3.56, 4.09, 28.13], [0.66, 2.04, 28.08], [-5.85, 3.88, 7.23], [-2.99, 2.25, 7.23], [-2.15, 4.13, 6.98], [0.71, 8.13, 6.98], [0.01, 7.13, 8.73], [-2.85, 5.14, 8.73], [3.57, 7.16, 8.78], [-5.01, 5.1, 8.78], [-5.72, 4.08, 10.57], [-2.86, 2.05, 10.57], [-2.17, 4.1, 10.53], [0.7, 8.16, 10.53], [0.01, 7.15, 12.31], [-2.85, 5.11, 12.31], [3.57, 7.15, 12.31], [-5.02, 5.11, 12.31], [-5.71, 4.09, 14.08], [-2.85, 2.04, 14.08], [-2.16, 4.09, 14.08], [0.7, 8.18, 14.08], [0.01, 7.15, 15.85], [-2.85, 5.11, 15.85], [3.57, 7.15, 15.85], [-5.02, 5.11, 15.85], [-5.71, 4.09, 17.62], [-2.85, 2.04, 17.62], [-2.16, 4.09, 17.62], [0.7, 8.18, 17.62], [0.01, 7.15, 19.39], [-2.85, 5.11, 19.39], [3.57, 7.15, 19.39], [-5.02, 5.11, 19.39], [-5.71, 4.09, 21.16], [-2.85, 2.04, 21.16], [-2.16, 4.09, 21.16], [0.7, 8.18, 21.16], [0.01, 7.15, 22.93], [-2.85, 5.11, 22.93], [3.57, 7.15, 22.93], [-5.02, 5.11, 22.93], [-5.71, 4.12, 24.73], [-2.87, 2.06, 24.68], [-2.18, 4.12, 24.75], [0.69, 8.2, 24.72], [0.01, 7.12, 26.46], [-2.84, 5.15, 26.53], [3.56, 7.12, 26.4], [-5.01, 5.13, 26.55], [-5.57, 4.07, 28.31], [-2.79, 1.92, 28.18], [-2.22, 4.05, 28.31], [0.74, 8.06, 28.27], [-2.57, 1.95, 53.66], [-6.43, 6.16, 53.5], [-0.31, 1.85, 52.75], [-6.55, 8.45, 52.64], [-0.15, 8.85, 52.64], [2.7, 2.7, 51.62], [-3.68, 2.33, 51.59], [-6.01, 4.89, 51.49], [2.15, 6.16, 50.74], [-8.29, 5.02, 50.56], [-3.13, 5.25, 48.7], [3.52, 4.18, 48.43], [-5.41, 5.44, 47.84], [-7.76, 7.99, 47.65], [3.02, 7.61, 47.6], [-5.56, 7.61, 46.64], [0.82, 7.99, 46.58], [0.3, 2.37, 46.39], [-5.06, 4.18, 45.8], [-8.86, 8.32, 45.53], [-2.73, 2.05, 43.73], [-6.52, 6.18, 43.46], [-0.44, 1.86, 42.87], [-6.68, 8.5, 42.69], [-0.3, 8.89, 42.62], [2.56, 2.75, 41.67], [-3.82, 2.38, 41.61], [-6.16, 4.93, 41.42], [2.06, 6.19, 40.84], [-8.44, 5.11, 40.57], [-3.13, 5.25, 38.78], [3.52, 4.18, 38.5], [-5.41, 5.44, 37.91], [-7.76, 7.99, 37.73], [3.02, 7.61, 37.67], [-5.56, 7.61, 36.72], [0.82, 7.99, 36.65], [0.3, 2.37, 36.47], [-5.06, 4.18, 35.88], [-8.86, 8.32, 35.61], [1.03, 7.2, 33.28], [-8.04, 4.96, 33.2], [3.4, 7.2, 32.93], [-8.18, 7.22, 33.17], [-1.88, 7.44, 30.48], [0.98, 1.56, 32.71], [0.51, 7.52, 30.12], [-8.19, 4.73, 30.06], [1.12, 5.07, 30.23], [-10.47, 5.74, 30.03], [0.29, 5.01, 53.66], [-3.57, 9.23, 53.5], [2.56, 4.91, 52.75], [-9.41, 5.38, 52.64], [-3.01, 5.78, 52.64], [5.56, 5.76, 51.62], [-0.82, 5.4, 51.59], [-3.15, 7.96, 51.49], [-0.71, 3.1, 50.74], [-5.42, 8.09, 50.56], [-0.27, 8.32, 48.7], [0.66, 1.12, 48.43], [-2.54, 8.5, 47.84], [-4.9, 11.06, 47.65], [0.16, 4.54, 47.6], [-2.7, 10.67, 46.64], [-2.04, 4.92, 46.58], [3.17, 5.44, 46.39], [-2.2, 7.25, 45.8], [-6.0, 11.39, 45.53], [0.14, 5.12, 43.73], [-3.66, 9.25, 43.46], [2.42, 4.93, 42.87], [-9.54, 5.44, 42.69], [-3.16, 5.82, 42.62], [5.42, 5.82, 41.67], [-0.95, 5.44, 41.61], [-3.29, 8.0, 41.42], [-0.8, 3.12, 40.84], [-5.58, 8.18, 40.57], [-0.27, 8.32, 38.78], [0.66, 1.12, 38.5], [-2.54, 8.5, 37.91], [-4.9, 11.06, 37.73], [0.16, 4.54, 37.67], [-2.7, 10.67, 36.72], [-2.04, 4.92, 36.65], [3.17, 5.44, 36.47], [-2.2, 7.25, 35.88], [-6.0, 11.39, 35.61], [-1.7, 4.76, 33.29], [-4.82, 8.61, 31.87], [0.5, 4.8, 32.85], [-5.09, 11.19, 32.43], [-4.76, 4.31, 30.76], [3.84, 4.93, 32.42], [-2.36, 4.38, 30.22], [-5.09, 7.33, 29.92], [-1.76, 1.91, 30.58], [-7.55, 7.15, 30.18]], "largest_force_eV_per_A": 0.078}, "notes_on_the_results": {"warnings": ["r²SCAN all but closes InN's gap, so its edges are less sure.", "In r²SCAN's narrower gaps the two crystals' bands overlap, so charge that passes between them may make the offsets too small.", "The joined cell has rearranged, moving an atom of Se in As₂Se₃ by 3.1 Å, and another search could end elsewhere."]}, "run_times": ["structure search with the learned potential PET-MAD and D3 (256 atoms): 540 s on 16 vCPUs (Intel Xeon).", "r²SCAN+rVV10 potentials and edges of a bulk crystal in our DFT code, 2 runs (4 to 20 atoms): 4 to 7 s each on 16 vCPUs (AMD EPYC).", "HSE06 band edges of a bulk crystal in our DFT code, 2 runs (4 to 20 atoms): 6 to 35 s each on 16 vCPUs (AMD EPYC).", "r²SCAN+rVV10 relaxation of a slab in our DFT code, 3 runs (100 to 256 atoms): 113 to 2,152 s each on 16 vCPUs (AMD EPYC).", "r²SCAN+rVV10 single point of a slab in our DFT code (256 atoms): 455 s on 60 vCPUs (AMD EPYC).", "r²SCAN+rVV10 single point of a slab in our DFT code, 2 runs (100 to 156 atoms): 145 to 151 s each on 16 vCPUs (AMD EPYC)."]}